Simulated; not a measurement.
{"series": "Adsorption of trimethylsilyl compounds, Me3SiX, on bare hexagonal La₂O₃(0001)", "what_changes": "the group X", "about": "These values are gathered from the members' own records, and the series may have further members that aren't given here. A pair of members is compared in the methods that have both. The methods disagree on it if two put it in opposite orders, each by more than any stated margin, and it's otherwise too close to tell if one is within that margin. Signs are counted likewise. A percentage is null where the mean size is within the margin. Agreement between methods doesn't show that they're right.", "quantities": [{"quantity": "adsorption energy, in eV", "methods_and_checks": ["Plane-wave PAW DFT, with one adsorbate in a periodic slab's cell. A learned potential proposed the poses, r²SCAN+rVV10 relaxed the best, and the other functionals took its lowest structure, which they relaxed again on metals and left as it was elsewhere, so another form may be lower in them. Each value is for the lowest structure found in which the adsorbate stays whole, counted from the clean slab and the free adsorbate, and is negative for binding. A member that reacted in every start, or in effect in its lowest structure, is missing. Reactions weren't searched for and no barrier was calculated, so a member with no remark on a lower product may be only metastable too. Members can also differ in their cell, as each one's coverage shows, and unlike surfaces in their slab's thickness and in how fully they're ended."], "members": [{"member": "SiHMe3", "note": "0.8 per nm²; H bonded to the surface's La at 2.68 Å; the search also met a lower product of a reaction, at -0.78 eV in r²SCAN+rVV10; its class is unchecked against measurements", "r²SCAN+rVV10": -0.51, "rev-vdW-DF2": -0.39, "RPBE-D3": -0.39, "HSE06-D3": -0.69, "ωB97M-V": -0.55}, {"member": "SiMe4", "note": "0.8 per nm²; H partly bonded to the surface's La at 2.88 Å; its class is unchecked against measurements", "r²SCAN+rVV10": -0.48, "rev-vdW-DF2": -0.38, "RPBE-D3": -0.43, "HSE06-D3": -0.68, "ωB97M-V": -0.5}, {"member": "SiMe3Cl", "note": "0.8 per nm²; Cl bonded to the surface's La at 3.22 Å; the search also met a lower product of a reaction, at -2.32 eV in r²SCAN+rVV10; its class is unchecked against measurements", "r²SCAN+rVV10": -0.58, "rev-vdW-DF2": -0.45, "RPBE-D3": -0.42, "HSE06-D3": -0.79, "ωB97M-V": -0.63}, {"member": "SiMe3(NMe2)", "note": "0.8 per nm²; N bonded to the surface's La at 2.90 Å; its class is unchecked against measurements", "r²SCAN+rVV10": -0.95, "rev-vdW-DF2": -0.78, "RPBE-D3": -0.88, "HSE06-D3": -1.2, "ωB97M-V": -1.01}, {"member": "SiMe3(NHSiMe3)", "note": "0.8 per nm²; N bonded to the surface's La at 3.15 Å; its class is unchecked against measurements", "r²SCAN+rVV10": -0.87, "rev-vdW-DF2": -0.66, "RPBE-D3": -0.75, "HSE06-D3": -1.22, "ωB97M-V": -0.95}], "agreement": {"margin": 0.05, "all methods": {"on_each_member's_sign": {"agree": 5, "disagree": 0}, "on_each_pair's_order": {"agree": 6, "disagree": 0, "too_close_to_tell": 4}}, "rev-vdW-DF2 against r²SCAN+rVV10": {"on_each_member's_sign": {"agree": 5, "disagree": 0}, "on_each_pair's_order": {"agree": 9, "disagree": 0, "too_close_to_tell": 1}, "mean_difference": 0.146, "mean_absolute_difference_as_percent_of_the_mean_size": 21.5, "mean_absolute_difference_in_changes_between_members_as_percent_of_their_mean_size": 20.8}, "RPBE-D3 against r²SCAN+rVV10": {"on_each_member's_sign": {"agree": 5, "disagree": 0}, "on_each_pair's_order": {"agree": 7, "disagree": 0, "too_close_to_tell": 3}, "mean_difference": 0.104, "mean_absolute_difference_as_percent_of_the_mean_size": 15.3, "mean_absolute_difference_in_changes_between_members_as_percent_of_their_mean_size": 20.8}, "HSE06-D3 against r²SCAN+rVV10": {"on_each_member's_sign": {"agree": 5, "disagree": 0}, "on_each_pair's_order": {"agree": 8, "disagree": 0, "too_close_to_tell": 2}, "mean_difference": -0.238, "mean_absolute_difference_as_percent_of_the_mean_size": 35.1, "mean_absolute_difference_in_changes_between_members_as_percent_of_their_mean_size": 30.0}, "ωB97M-V against r²SCAN+rVV10": {"on_each_member's_sign": {"agree": 5, "disagree": 0}, "on_each_pair's_order": {"agree": 9, "disagree": 0, "too_close_to_tell": 1}, "mean_difference": -0.05, "mean_absolute_difference_as_percent_of_the_mean_size": 7.4, "mean_absolute_difference_in_changes_between_members_as_percent_of_their_mean_size": 10.8}}}]}